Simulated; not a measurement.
{"formula": "FrSr2AtO6", "space_group": "R3", "property": "relaxed structure and formation energy", "method": {"name": "r²SCAN", "program": "our DFT code", "known_error": "On oxides and halides in our tests, it missed measured formation enthalpies by 0.07 eV per atom and volumes by 1% on average."}, "notes": ["A learned potential took the relaxation's first steps, and DFT finished it. No distortion of lower symmetry was looked for, except any that an order of spins or orbitals brings, so the crystal may be unstable against one.", "The values with spin–orbit coupling rest on a further run, with no atom moved. All the others leave it out. In our tests on six compounds, our DFT code and VASP differed by 0.01 eV per atom on average in the coupling's effect on the formation energy.", "The hull is built from a list of measured and predicted phases of these elements, in the same method. Most of those were relaxed by a learned potential and then loosely by DFT, which in a few left the potential's cell as it was.", "A label such as Sr1 counts that element's sites, in the structure's order.", "Our list of phases has no other structure of this formula, so none was compared.", "Nearly all the compounds of At and Fr from which the hull is built are copies of like elements' compounds, so a missing competing phase is likelier than usual.", "Spin–orbit coupling, left out unless a result names it, is strong in At. In our r²SCAN tests it raised four astatides' formation energies by 0.2 eV per At atom, lowered KAtF₄'s by as much, and narrowed the astatides' gaps by up to 0.9 eV.", "Astatine and francium have no stable isotopes, so this crystal is radioactive.", "The gap in r²SCAN is typically 20 to 30% too narrow, by our tests."], "values": {"formation_energy_eV_per_atom": -1.672, "energy_above_hull_meV_per_atom": 57, "band_gap_eV": 1.72, "gap_is_direct": false, "least_direct_gap_eV": 1.75, "density_g_per_cm3": 6.1, "volume_Å3_per_atom": 19.17, "magnetic_order": "none", "formation_energy_with_spin_orbit_eV_per_atom": -1.598, "band_gap_with_spin_orbit_eV": 1.74, "least_direct_gap_with_spin_orbit_eV": 1.79, "dimensions_of_bonding": 3, "is_polar": true, "nearest_neighbours_Å": {"At–O": 2.01, "Sr–O": 2.42, "Fr–O": 2.88}, "neighbours": {"Fr": "6 O (3 at 2.88 and 3 at 3.49 Å) [3 more O at 3.62 Å]", "Sr1": "6 O (3 at 2.42 and 3 at 2.71 Å)", "Sr2": "6 O (3 at 2.49 and 3 at 2.63 Å)", "At": "6 O at 2.01 Å", "O1": "1 At at 2.01 Å, 2 Sr at 2.49 and 2.71 Å and 1 Fr at 3.49 Å", "O2": "1 At at 2.01 Å, 2 Sr at 2.42 and 2.63 Å and 1 Fr at 2.88 Å"}, "shortest_distances_of_other_pairs_Å": {"Fr–Sr": 3.68}, "lowest_mixture_of_other_formulas": [{"formula": "Sr3AtO6", "space_group": "R-3", "share_of_atoms": 0.667, "formation_energy_eV_per_atom": -2.114, "structure_is_by_analogy": true}, {"formula": "Fr3AtO5", "space_group": "Cmcm", "share_of_atoms": 0.15, "formation_energy_eV_per_atom": -1.024, "structure_is_by_analogy": true}, {"formula": "FrO2", "space_group": "I4/mmm", "share_of_atoms": 0.1, "formation_energy_eV_per_atom": -0.891, "structure_is_by_analogy": true}, {"formula": "FrAtO3", "space_group": "R3m", "share_of_atoms": 0.083, "formation_energy_eV_per_atom": -0.919, "structure_is_by_analogy": true}], "energy_above_that_mixture_meV_per_atom": 57}, "structure": {"cell": {"a": 6.247, "c": 17.013}, "sites": [["Fr", "3a", 0, 0, 0], ["Sr", "3a", 0, 0, 0.216], ["Sr", "3a", 0, 0, 0.7417], ["At", "3a", 0, 0, 0.5431], ["O", "9b", 0.032, 0.287, 0.4803], ["O", "9b", 0.1322, 0.7452, 0.284]], "relaxed_in": "r²SCAN", "before_relaxation": {"source": "a guess, made by putting other elements into another crystal's structure, with its cell estimated from like compounds, by learned potentials and a fit to DFT's volumes", "space_group": "R3", "cell": {"a": 6.28, "c": 17.222}, "sites": [["Fr", "3a", 0, 0, 0], ["Sr", "3a", 0, 0, 0.2252], ["Sr", "3a", 0, 0, 0.7541], ["At", "3a", 0, 0, 0.5581], ["O", "9b", 0.0311, 0.293, 0.4951], ["O", "9b", 0.1379, 0.7566, 0.3006]]}}, "notes_on_the_results": {"notes": ["Through its 6 O, Sr1 shares edges with 3 At, and corners with 6 Sr (Sr–O–Sr 113 to 149°). Through its 6 O, Sr2 shares a face with 1 At, and corners with 6 Sr (Sr–O–Sr 113 to 149°) and 3 At. Through its 6 O, At shares a face with 1 Sr, edges with 3 Sr, and corners with 3 Sr. That count leaves out Fr.", "The formation energy is relative to bcc Fr (a calculated form, as the solid has never been made), fcc Sr (ferromagnetic in r²SCAN, unlike the real metal; the moments lower that metal by about 8 meV per Sr atom), solid At₂ (a calculated form, as the solid has never been made) and O₂ molecules.", "No moments survive from a start with parallel spins.", "The band gap is indirect, from the zone-boundary point k = (0, 0, 1.5) to Γ. The least direct gap lies at Γ. Here k is in the reciprocal axes of the conventional cell."]}, "run_times": {"relaxation_and_ground_state": ["The learned potential PET-MAD, first guess at the structure, which DFT may not use (10 atoms): 14 s on 4 vCPUs (Intel Xeon).", "Our DFT code, r²SCAN single point, 3 runs (10 atoms): from 15 s (50 k-points) to 47 s (4×4×4 k-mesh, spin-polarised) on 4 vCPUs (Intel Xeon), summing to 94 s.", "Our DFT code, r²SCAN relaxation (10 atoms, 4×4×4 k-mesh, 14 steps): 2.2 min on 4 vCPUs (Intel Xeon).", "Our DFT code, r²SCAN single point with band energies, 2 runs (10 atoms, 4×4×4 k-mesh): 20 s (bands at 13 k-points) and 41 s (bands at 68 k-points) on 4 vCPUs (Intel Xeon).", "Our DFT code, r²SCAN+SOC single point with band energies (10 atoms, 50 k-points, bands at 10 k-points): 23 s on 16 vCPUs (Intel Xeon).", "Together these used 26 vCPU-minutes."]}}